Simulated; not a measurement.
{"formula": "Cs3GdV2O8", "space_group": "P-3m1", "property": "magnetic ordering temperature, exchange couplings and magnons", "method": {"name": "r²SCAN fit to collinear orders' energies, with a classical Monte Carlo", "program": "The DFT code and UppASD 6.0.2", "known_error": "Our tests had too few crystals with such spins to give its error."}, "notes": ["These values belong to the calculated collinear order, which may well not be the real one, and another order would have others.", "The couplings are from the energies of collinear orders, with the relaxed crystal held. 6 runs were made, in cells of up to 28 atoms. The k-meshes have 18 to 36 points.", "The model leaves out anisotropy, which can hold a collinear order against a small gain.", "The Curie–Weiss temperature is much rougher than an ordering temperature, and can have the wrong sign where couplings compete.", "A coupling's neighbours are the number of such pairs that an atom of its first site has, on average.", "With the same couplings, quantum spins S would have mean-field and Curie–Weiss temperatures (S + 1)/S times as large as these classical ones.", "The model leaves out the spins' dipolar energy, which matters where they order at a few kelvin.", "The remaining notes are on the crystal's structure and ground state.", "In a wide-gap oxide of Ti, V, Nb, Ta, Mo or W, the gap in r²SCAN is typically 0 to 15% below the measured edge of absorption, by our tests.", "r²SCAN can choose the wrong magnetic order, or give one to a crystal that really has none."], "caution": "Some of these results are doubtful; see the notes after them.", "structure": {"cell": {"a": 6.135, "c": 8.337}, "sites": [["Cs", "1a", 0, 0, 0], ["Cs", "2d", "1/3", "2/3", 0.2731], ["Gd", "1b", 0, 0, 0.5], ["V", "2d", "1/3", "2/3", 0.7242], ["O", "2d", "1/3", "2/3", 0.9229], ["O", "6i", 0.1784, 0.8216, 0.6578]], "relaxed_in": "r²SCAN", "starting_structure": "a guess, made by putting other elements into another crystal's structure, and relaxing or resizing it with learned potentials"}, "values": {"curie_temperature_K": null, "mean_field_temperature_K": null, "curie_weiss_temperature_K": -1.4, "model_keeps_the_order": false, "magnon_bandwidth_meV": null, "mean_spins_with_what_they_induce_μB": {"Gd": 7.0}, "chief_couplings": [{"pair": "Gd–Gd", "distance_Å": 6.14, "neighbours": 6, "J_meV": -0.06}, {"pair": "Gd–Gd", "distance_Å": 8.34, "neighbours": 2, "J_meV": 0.0}]}, "ground_state": {"method": "r²SCAN", "program": "dft", "energy_above_hull_meV_per_atom": 0, "magnetic_order": "ferromagnetic", "kind_of_order_is_decided_in_this_method": false}, "notes_on_the_results": {"notes": ["They are fitted to E = −Σ J e·e over pairs of unit vectors, so a positive J favours parallel spins. There are 2 couplings, out to 8.3 Å, which take in those of longer bonds. The fit misses the energies by 0.00 meV per spin, where those energies span 0.24 meV per spin. One of the orders lies 0.24 meV per spin below the calculated order.", "All of one atom's couplings add up to: Gd −0.37 meV.", "Cooled in UppASD, the model ends in a spiral or canted state, 0.28 meV per spin below this order. In that state the Gd–Gd pairs at 6.14 Å that are parallel in this order have a mean cosine of −0.50, and the Gd–Gd pairs at 8.34 Å that are parallel in this order have a mean cosine of −0.99.", "In a classical Monte Carlo (UppASD) the cooled state orders at 0.22 K, against 0.71 K in mean field. Since that state isn't the collinear order that was calculated, neither of its temperatures is given as a value. In one direction its order has next to no stiffness, since its layers or chains are hardly coupled or since couplings cancel, and a lone layer or chain of such spins never quite orders. So the Monte Carlo's figure is only an estimate: the temperature at which the order spreads across the finite sample that was simulated, or across one of its layers. Whether and where the real crystal orders would depend on its anisotropy and on quantum fluctuations, which are left out.", "The remaining notes are on the crystal's structure and ground state.", "The magnetic order is undecided, since the lowest states are too close to rank with confidence.", "The gap depends on the order: in r²SCAN and on the same k-points, another state, with opposed spins and no net moment, has a gap that is 0.10 eV wider."]}, "run_times": {"this_property": ["r²SCAN single point, 6 runs (28 atoms, spin-polarised): from 10 s (18 k-points) to 21 s (24 k-points) on 16 vCPUs (Intel Xeon), summing to 90 s.", "UppASD, classical Heisenberg Monte Carlo temperature scan with the model's ground state (1 spin and 4 couplings per cell, supercells of some thousands of spins): 43 s on 16 vCPUs (AMD EPYC).", "Together these used 35 vCPU-minutes."]}}